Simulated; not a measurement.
{"material": "P6₃/mmc Re(10-10) on F-43m AlSb(110)", "family": "metals on semiconductors and insulators", "design": {"substrate": "AlSb", "film": "Re", "fit": 1}, "method": "One abrupt interface between two stoichiometric slabs in vacuum, at 0 K, with the film strained to the substrate. Indices are on the axes of each space group's standard setting. Each crystal was relaxed beforehand in r²SCAN+rVV10 in VASP. The learned potential PET-MAD ranked its faces and endings, and with D3 chose the arrangement, and but for magnetic metals and some other magnets set the film's thinning and inner displacements and each slab's far face, which DFT holds as they are. r²SCAN+rVV10 in our DFT code (PAW, 480 eV, dipole correction) relaxed up to 6 Å on each side of the interface, and the same atoms of each slab alone, for up to three pairs of endings. The values are those of the pair with the highest work of separation less the cost of its two cuts, which is the potential's less what the bare slabs gain in DFT. Band edges are those of the unstrained bulk crystals in HSE06, plus any spin–orbit shift from r²SCAN in VASP, lined up by the atoms' potentials in each slab's middle, and followed to the interface along any field there.", "check_against_measurements": {"summary": "The barriers were compared with published measurements on 249 pairs, whatever face was measured and with a pair's two barriers related by its measured gap, and were 0.45 eV off for electrons and 0.53 for holes (root mean square), with the largest misses on wide gaps. Their differences between two substrates under one metal beat predicting none, though for electrons only narrowly without the gaps of over 5 eV, but those between two metals on one substrate didn't: they were 0.44 eV off against 0.38, though 70% of those measured at 0.2 eV or more had the right sign. The works were compared with those of 62 pairs, mostly from liquid drops on ceramics or glass and then raised by 28% (the median by which the solid metals' calculated surface energies exceed their liquids' measured surface tensions), and were 0.76 J/m² too high on average, most of all on nitrides, SiC and diamond, and their differences were worse than predicting none (1.04 against 0.54 J/m²). The dipole is unchecked. Where two metals' barriers were calculated to differ by 0.65 eV or more, the measured difference was typically a third of that, so a ranking of metals is the calculation's, and may not hold in real contacts. The 25 electron barriers that were calculated at 0.6 eV or less, with 1.5 eV or more for holes, were 0.5 eV too low on average. About a fifth of the library was added after this comparison: most of its magnets, ordered alloys and semimetals, every crystal of over 24 atoms, and those with Pr, Nd or a noble gas. Eleven electron barriers with those metals, seven of them Cr's, were then 0.77 eV off, or 0.43 without Cr on BN, which was 2.2 eV too low. Three more were stopped unfinished.", "properties": {"electron barrier": {"bar": "missed, with an error in a change of substrate of 0.63 eV, against a bar of 0.40 and 1.31 for predicting no change", "least_change_taken_as_resolved": "0.65 eV"}, "hole barrier": {"bar": "missed, with an error in a change of substrate of 0.80 eV, against a bar of 0.40 and 1.71 for predicting no change", "least_change_taken_as_resolved": "0.8 eV"}}, "failed": {"a barrier's change between two metals on one substrate": "an error of 0.44 eV, against a bar of 0.40 and 0.38 for predicting no change", "work of separation": "an error in a change of 1.04 J/m², against a bar of 0.45 and 0.54 for predicting no change"}}, "known_limit": "Against measurements of liquid metals on crystals with a gap, this method's works of separation did worse than predicting no change. They are those of ideal, clean faces, and can be many times the measured ones, above all on diamond, SiC and nitrides. Our DFT code often warns that a k-mesh, which is shifted off Γ, lacks the crystal's symmetry. For 107 bulk crystals with that warning, the HSE06 gaps were within 0.1 eV of VASP's. Its effect on the slabs is untested.", "warnings": ["Nothing tests how far the two crystals would react in time, or whether this interface could be grown. Other faces, endings or oxygen contents can give very different values."], "caution": "Some of these results are doubtful; see the notes after them.", "substrate": {"formula": "AlSb", "space_group": "F-43m", "lattice_lengths_A": [6.165, 6.165, 6.165], "face": "(110)", "cells_in_the_ending": 1, "outer_planes_before_relaxing": "AlSb, AlSb at 2.2 Å", "on_the_relaxed_bare_face": "each element's outermost atom lies at a depth of 0.0 Å for Sb and 0.8 Å for Al", "hse06_gap_eV": 1.55, "r2scan_rvv10_gap_without_spin_orbit_coupling_eV": 1.45, "spin_orbit_coupling_included": true, "bare_ionisation_energy_eV": 5.07, "bare_electron_affinity_eV": 3.51}, "film": {"formula": "Re", "space_group": "P6_3/mmc", "lattice_lengths_A": [2.751, 2.751, 4.448], "face": "(10-10)", "cells_in_the_ending": 1, "outer_planes_before_relaxing": "Re, Re at 0.8 Å, Re at 2.4 Å", "note": "The lattice lengths are the unstrained crystal's, and the bare levels the strained film's.", "bare_work_function_eV": 4.83}, "fit": "7 cells of Re(10-10) on 3 of AlSb(110), with [0001] along [1-10], in 80.6 Å² and 136 atoms; the film is strained by −2.0% and −4.0% in the plane and +2.1% along its normal", "values": {"electron_barrier_eV": 0.81, "hole_barrier_eV": 0.74, "work_of_separation_J_per_m2": 2.31, "shortest_distance_across_A": 2.62, "interface_dipole_eV": 0.51}, "standard_errors": {}, "definitions": {"electron_barrier_eV": "The substrate's conduction edge less the Fermi level.", "hole_barrier_eV": "The Fermi level less the substrate's valence edge.", "work_of_separation_J_per_m2": "The energy to part the interface into two relaxed slabs, with the film still strained.", "shortest_distance_across_A": "The shortest distance between an atom of the substrate and one of the film.", "interface_dipole_eV": "How far joining raises the film's levels against the substrate's, from where a common vacuum level puts them."}, "search": ["the learned potential PET-MAD, with D3's dispersion, relaxed 32 placings, and has a work of separation of 2.46 J/m² for this one", "AlSb ends, before relaxing and in one cell of its face, in AlSb, AlSb at 2.2 Å", "Re ends, before relaxing and in one cell of its face, in Re, Re at 0.8 Å, Re at 2.4 Å"], "other_endings": [], "bonding": "shortest distance across 2.62 Å (Re–Sb, the film's atom first); contacts within 1.17 times their covalent radii and 0.7 Å of both atoms' shortest: Re–Sb 9.9 per nm² at 2.62–3.01 Å, Re–Al 13.6 per nm² at 2.65–3.12 Å", "structure": {"cell_A": [[4.359, 0.0, 0.0], [0.0, 18.496, 0.0], [0.0, 0.0, 48.0]], "symbols": "Al Sb Al Sb Al Sb Al Sb Al Sb Al Sb Al Sb Al Sb Al Sb Al Sb Al Sb Al Sb Al Sb Al Sb Al Sb Al Sb Al Sb Al Sb Al Sb Al Sb Al Sb Al Sb Al Sb Al Sb Al Sb Al Sb Al Sb Al Sb Al Sb Al Sb Al Sb Al Sb Al Sb Re Re Re Re Re Re Re Re Re Re Re Re Re Re Re Re Re Re Re Re Re Re Re Re Re Re Re Re Re Re Re Re Re Re Re Re Re Re Re Re Re Re Re Re Re Re Re Re Re Re Re Re Re Re Re Re Re Re Re Re Re Re Re Re Re Re Re Re Re Re", "substrate_atoms": 66, "positions_from_the_learned_potential_A": [[4.35, 0.49, 7.64], [2.18, 1.73, 6.83], [2.18, 3.06, 9.16], [0.0, 4.61, 9.29], [4.36, 0.02, 11.45], [2.18, 1.57, 11.41], [2.18, 3.08, 13.61], [0.0, 4.62, 13.61], [0.0, 0.0, 15.79], [2.18, 1.54, 15.79], [2.18, 3.08, 17.97], [0.0, 4.62, 17.97], [0.0, 0.0, 20.15], [2.18, 1.54, 20.15], [2.18, 3.08, 22.33], [0.0, 4.62, 22.33], [0.07, 0.01, 24.45], [2.25, 1.48, 24.38], [2.27, 3.01, 26.48], [0.09, 4.51, 26.67], [0.33, 17.83, 29.13], [2.28, 1.26, 28.47], [4.35, 6.65, 7.64], [2.18, 7.9, 6.83], [2.18, 9.22, 9.16], [0.0, 10.77, 9.29], [4.36, 6.19, 11.45], [2.18, 7.74, 11.41], [2.18, 9.25, 13.61], [0.0, 10.79, 13.61], [0.0, 6.17, 15.79], [2.18, 7.71, 15.79], [2.18, 9.25, 17.97], [0.0, 10.79, 17.97], [0.0, 6.17, 20.15], [2.18, 7.71, 20.15], [2.18, 9.25, 22.33], [0.0, 10.79, 22.33], [0.0, 6.21, 24.54], [2.17, 7.77, 24.65], [1.89, 9.31, 26.89], [4.11, 10.9, 26.88], [0.46, 4.87, 29.29], [0.56, 7.92, 29.02], [4.35, 12.82, 7.64], [2.18, 14.06, 6.83], [2.18, 15.39, 9.16], [0.0, 16.94, 9.29], [4.36, 12.35, 11.45], [2.18, 13.9, 11.41], [2.18, 15.41, 13.61], [0.0, 16.95, 13.61], [0.0, 12.33, 15.79], [2.18, 13.87, 15.79], [2.18, 15.41, 17.97], [0.0, 16.95, 17.97], [0.0, 12.33, 20.15], [2.18, 13.87, 20.15], [2.18, 15.41, 22.33], [0.0, 16.95, 22.33], [4.3, 12.25, 24.55], [2.14, 13.75, 24.38], [2.3, 15.54, 26.24], [0.12, 16.98, 26.6], [0.2, 12.39, 29.1], [2.12, 14.26, 28.49], [0.45, 9.06, 41.17], [2.64, 7.74, 40.47], [0.46, 7.74, 38.87], [2.63, 6.42, 38.02], [0.46, 9.06, 36.41], [2.64, 7.74, 35.56], [0.47, 7.75, 33.95], [2.66, 6.43, 33.12], [0.49, 9.09, 31.57], [2.7, 7.77, 30.72], [0.45, 11.7, 41.17], [2.64, 10.39, 40.47], [0.46, 10.38, 38.87], [2.63, 9.06, 38.02], [0.46, 11.71, 36.41], [2.64, 10.38, 35.59], [0.47, 10.39, 33.99], [2.66, 9.07, 33.12], [0.46, 11.68, 31.61], [2.66, 10.41, 30.82], [0.45, 14.34, 41.17], [2.64, 13.03, 40.47], [0.46, 13.03, 38.87], [2.63, 11.7, 38.02], [0.46, 14.35, 36.41], [2.63, 13.03, 35.58], [0.45, 13.04, 33.99], [2.64, 11.71, 33.17], [0.41, 14.35, 31.56], [2.6, 13.01, 30.74], [0.45, 16.99, 41.17], [2.64, 15.67, 40.47], [0.46, 15.67, 38.87], [2.63, 14.35, 38.02], [0.46, 16.99, 36.41], [2.63, 15.67, 35.58], [0.44, 15.67, 33.97], [2.62, 14.35, 33.14], [0.43, 16.95, 31.59], [2.59, 15.7, 30.76], [0.45, 1.13, 41.17], [2.64, 18.31, 40.47], [0.46, 18.31, 38.87], [2.63, 16.99, 38.02], [0.46, 1.14, 36.41], [2.63, 18.31, 35.58], [0.44, 18.32, 33.97], [2.62, 17.0, 33.16], [0.43, 1.14, 31.56], [2.61, 18.32, 30.69], [0.45, 3.78, 41.17], [2.64, 2.46, 40.47], [0.46, 2.46, 38.87], [2.63, 1.14, 38.02], [0.46, 3.78, 36.41], [2.63, 2.46, 35.59], [0.45, 2.45, 34.0], [2.63, 1.14, 33.14], [0.45, 3.73, 31.64], [2.62, 2.51, 30.8], [0.45, 6.42, 41.17], [2.64, 5.1, 40.47], [0.46, 5.1, 38.87], [2.63, 3.78, 38.02], [0.46, 6.42, 36.41], [2.64, 5.11, 35.59], [0.46, 5.12, 33.98], [2.64, 3.79, 33.21], [0.49, 6.42, 31.53], [2.65, 5.08, 30.82]], "relaxed_positions_A": [[4.35, 0.49, 7.64], [2.18, 1.73, 6.83], [2.18, 3.06, 9.16], [0.0, 4.61, 9.29], [4.36, 0.02, 11.45], [2.18, 1.57, 11.41], [2.18, 3.08, 13.61], [0.0, 4.62, 13.61], [0.0, 0.0, 15.79], [2.18, 1.54, 15.79], [2.18, 3.08, 17.97], [0.0, 4.62, 17.97], [0.0, 0.0, 20.15], [2.18, 1.54, 20.15], [2.18, 3.08, 22.33], [0.0, 4.62, 22.33], [0.09, 0.02, 24.48], [2.27, 1.5, 24.4], [2.28, 3.01, 26.54], [0.11, 4.52, 26.71], [0.33, 17.85, 29.15], [2.48, 1.18, 28.47], [4.35, 6.65, 7.64], [2.18, 7.9, 6.83], [2.18, 9.22, 9.16], [0.0, 10.77, 9.29], [4.36, 6.19, 11.45], [2.18, 7.74, 11.41], [2.18, 9.25, 13.61], [0.0, 10.79, 13.61], [0.0, 6.17, 15.79], [2.18, 7.71, 15.79], [2.18, 9.25, 17.97], [0.0, 10.79, 17.97], [0.0, 6.17, 20.15], [2.18, 7.71, 20.15], [2.18, 9.25, 22.33], [0.0, 10.79, 22.33], [0.02, 6.18, 24.57], [2.19, 7.75, 24.63], [1.94, 9.28, 26.87], [4.17, 10.89, 26.91], [0.38, 4.91, 29.33], [0.55, 7.9, 29.0], [4.35, 12.82, 7.64], [2.18, 14.06, 6.83], [2.18, 15.39, 9.16], [0.0, 16.94, 9.29], [4.36, 12.35, 11.45], [2.18, 13.9, 11.41], [2.18, 15.41, 13.61], [0.0, 16.95, 13.61], [0.0, 12.33, 15.79], [2.18, 13.87, 15.79], [2.18, 15.41, 17.97], [0.0, 16.95, 17.97], [0.0, 12.33, 20.15], [2.18, 13.87, 20.15], [2.18, 15.41, 22.33], [0.0, 16.95, 22.33], [4.32, 12.23, 24.57], [2.16, 13.74, 24.37], [2.36, 15.52, 26.26], [0.19, 16.96, 26.6], [0.25, 12.43, 29.14], [2.38, 14.19, 28.5], [0.4, 9.1, 41.29], [2.58, 7.79, 40.59], [0.4, 7.78, 38.99], [2.58, 6.46, 38.15], [0.4, 9.1, 36.54], [2.58, 7.79, 35.66], [0.41, 7.79, 34.08], [2.6, 6.48, 33.18], [0.44, 9.12, 31.64], [2.66, 7.78, 30.72], [0.4, 11.74, 41.29], [2.58, 10.43, 40.59], [0.4, 10.42, 38.99], [2.58, 9.1, 38.15], [0.4, 11.75, 36.54], [2.59, 10.42, 35.68], [0.41, 10.41, 34.12], [2.6, 9.1, 33.18], [0.39, 11.72, 31.71], [2.59, 10.42, 30.88], [0.4, 14.39, 41.29], [2.58, 13.07, 40.59], [0.4, 13.07, 38.99], [2.58, 11.75, 38.15], [0.4, 14.39, 36.54], [2.58, 13.07, 35.68], [0.39, 13.07, 34.12], [2.58, 11.74, 33.27], [0.37, 14.39, 31.69], [2.55, 13.02, 30.83], [0.4, 17.03, 41.29], [2.58, 15.71, 40.59], [0.4, 15.71, 38.99], [2.58, 14.39, 38.15], [0.4, 17.03, 36.54], [2.58, 15.71, 35.68], [0.39, 15.72, 34.09], [2.57, 14.39, 33.17], [0.37, 16.98, 31.66], [2.55, 15.74, 30.8], [0.4, 1.17, 41.29], [2.58, 18.35, 40.59], [0.4, 18.35, 38.99], [2.58, 17.03, 38.15], [0.4, 1.18, 36.54], [2.57, 18.36, 35.68], [0.39, 18.36, 34.11], [2.56, 17.04, 33.27], [0.37, 1.17, 31.69], [2.54, 18.36, 30.8], [0.4, 3.82, 41.29], [2.58, 2.5, 40.59], [0.4, 2.5, 38.99], [2.58, 1.18, 38.15], [0.4, 3.82, 36.54], [2.58, 2.5, 35.68], [0.4, 2.51, 34.12], [2.57, 1.19, 33.18], [0.38, 3.76, 31.73], [2.55, 2.57, 30.83], [0.4, 6.46, 41.29], [2.58, 5.14, 40.59], [0.4, 5.14, 38.99], [2.58, 3.82, 38.15], [0.4, 6.46, 36.54], [2.58, 5.15, 35.7], [0.4, 5.17, 34.11], [2.57, 3.85, 33.3], [0.43, 6.46, 31.64], [2.57, 5.14, 30.87]], "largest_force_eV_per_A": 0.05}, "notes_on_the_results": {"warnings": ["The joined cell has rearranged, moving an atom of Sb in AlSb by 1.7 Å, and another search could end elsewhere."]}, "run_times": ["structure search with the learned potential PET-MAD and D3 (136 atoms): 232 s on 16 vCPUs (AMD EPYC).", "r²SCAN+rVV10 potentials and edges of a bulk crystal in our DFT code (2 atoms): 8 s on 16 vCPUs (AMD EPYC).", "HSE06 band edges of a bulk crystal in our DFT code (2 atoms): 15 s on 16 vCPUs (AMD EPYC).", "r²SCAN+rVV10 relaxation of a slab in our DFT code, 3 runs (66 to 136 atoms): 41 to 1,677 s each on 16 vCPUs (AMD EPYC, Intel Xeon).", "r²SCAN+rVV10 single point of a slab in our DFT code, 3 runs (66 to 136 atoms): 53 to 377 s each on 16 vCPUs (AMD EPYC, Intel Xeon)."]}